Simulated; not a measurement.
{"series": "The ideal strength of B2 crystals in tension along [2 1 1]", "what_changes": "the crystal", "about": "These values are gathered from the members' own records, and the series may have further members that aren't given here. A pair of members is compared in the methods that have both. The methods disagree on it if two put it in opposite orders, each by more than any stated margin, and it's otherwise too close to tell if one is within that margin. Signs are counted likewise. A percentage is null where the mean size is within the margin. Agreement between methods doesn't show that they're right.", "quantities": [{"quantity": "the peak stress, in GPa", "methods_and_checks": ["The ideal strength is the first peak of the true stress against the engineering strain, along a path that keeps the cell's periodicity and the symmetry that the load leaves. It is an upper bound for a crystal with no defects, and real ones usually fail far below it. Each functional followed its own path in VASP 6.6.1 (a patched build). On the cases calculated so far, the main method missed its check against published measurements, most of them taken from abstracts or at second hand: the limit in tension should be at least the strength of the best whiskers, nanowires and sheets, and was 2.4 times that at the median of 31 axes. But it was over 10% below in 5, mostly fcc metals along [1 1 0], whose measurements are themselves doubtful. Over all, the order was right in 84% of the pairs whose measurements differ by over 30%."], "members": [{"member": "B2 CoAl", "note": "At the highest stress, r²SCAN has a state with moments of up to 0.41 μB that is 15.7 meV an atom lower. On the same structure its stress is about 28.7 GPa, against 27.7 without spin. That order isn't included.", "r2SCAN": 27.7, "PBEsol": 23.6, "RPBE": 20.8}, {"member": "B2 NiAl", "r2SCAN": 16.8, "PBEsol": 16.3, "RPBE": 14.1}, {"member": "B2 RuAl", "note": "In r²SCAN the path becomes unstable at about 13.6% strain and 25.1 GPa, which is 91% of its highest stress, by a soft phonon at q = (0.5, 0, 0.5). Beyond that the crystal would leave this path. It may fail there, or turn into a less symmetric form that carries more, which wasn't followed. At the highest stress, r²SCAN has a state with moments of up to 0.34 μB that is 2.0 meV an atom lower. On the same structure its stress is about 26.3 GPa, against 27.6 without spin.", "r2SCAN": 27.6, "PBEsol": 26.5, "RPBE": 23.0}, {"member": "B2 RuSi", "note": "In r²SCAN the path becomes unstable at about 7.1% strain and 15.2 GPa, which is 66% of its highest stress, by a soft phonon at q = (0, 0.5, 0.5). Beyond that the crystal would leave this path. It may fail there, or turn into a less symmetric form that carries more, which wasn't followed.", "r2SCAN": 23.2, "PBEsol": 23.6, "RPBE": 19.8}], "agreement": {"margin": 0.2, "all methods": {"on_each_member's_sign": {"agree": 4, "disagree": 0}, "on_each_pair's_order": {"agree": 4, "disagree": 0, "too_close_to_tell": 2}}, "PBEsol against r2SCAN": {"on_each_member's_sign": {"agree": 4, "disagree": 0}, "on_each_pair's_order": {"agree": 4, "disagree": 0, "too_close_to_tell": 2}, "mean_difference": -1.32, "mean_absolute_difference_as_percent_of_the_mean_size": 6.4, "mean_absolute_difference_in_changes_between_members_as_percent_of_their_mean_size": 38.0}, "RPBE against r2SCAN": {"on_each_member's_sign": {"agree": 4, "disagree": 0}, "on_each_pair's_order": {"agree": 5, "disagree": 0, "too_close_to_tell": 1}, "mean_difference": -4.4, "mean_absolute_difference_as_percent_of_the_mean_size": 18.5, "mean_absolute_difference_in_changes_between_members_as_percent_of_their_mean_size": 37.2}}}, {"quantity": "the strain at the peak, in per cent", "methods_and_checks": ["The ideal strength is the first peak of the true stress against the engineering strain, along a path that keeps the cell's periodicity and the symmetry that the load leaves. It is an upper bound for a crystal with no defects, and real ones usually fail far below it. Each functional followed its own path in VASP 6.6.1 (a patched build). On the cases calculated so far, the main method missed its check against published measurements, most of them taken from abstracts or at second hand: the limit in tension should be at least the strength of the best whiskers, nanowires and sheets, and was 2.4 times that at the median of 31 axes. But it was over 10% below in 5, mostly fcc metals along [1 1 0], whose measurements are themselves doubtful. Over all, the order was right in 84% of the pairs whose measurements differ by over 30%."], "members": [{"member": "B2 CoAl", "note": "At the highest stress, r²SCAN has a state with moments of up to 0.41 μB that is 15.7 meV an atom lower. On the same structure its stress is about 28.7 GPa, against 27.7 without spin. That order isn't included.", "r2SCAN": 17.5, "PBEsol": 22.5, "RPBE": 22.5}, {"member": "B2 NiAl", "r2SCAN": 21.9, "PBEsol": 20.0, "RPBE": 20.0}, {"member": "B2 RuAl", "note": "In r²SCAN the path becomes unstable at about 13.6% strain and 25.1 GPa, which is 91% of its highest stress, by a soft phonon at q = (0.5, 0, 0.5). Beyond that the crystal would leave this path. It may fail there, or turn into a less symmetric form that carries more, which wasn't followed. At the highest stress, r²SCAN has a state with moments of up to 0.34 μB that is 2.0 meV an atom lower. On the same structure its stress is about 26.3 GPa, against 27.6 without spin.", "r2SCAN": 20.0, "PBEsol": 20.0, "RPBE": 20.0}, {"member": "B2 RuSi", "note": "In r²SCAN the path becomes unstable at about 7.1% strain and 15.2 GPa, which is 66% of its highest stress, by a soft phonon at q = (0, 0.5, 0.5). Beyond that the crystal would leave this path. It may fail there, or turn into a less symmetric form that carries more, which wasn't followed.", "r2SCAN": 20.0, "PBEsol": 22.5, "RPBE": 22.5}], "agreement": {"margin": 2.0, "all methods": {"on_each_member's_sign": {"agree": 4, "disagree": 0}, "on_each_pair's_order": {"agree": 0, "disagree": 2, "too_close_to_tell": 4}}, "PBEsol against r2SCAN": {"on_each_member's_sign": {"agree": 4, "disagree": 0}, "on_each_pair's_order": {"agree": 0, "disagree": 2, "too_close_to_tell": 4}, "mean_difference": 1.4, "mean_absolute_difference_as_percent_of_the_mean_size": 11.8, "mean_absolute_difference_in_changes_between_members_as_percent_of_their_mean_size": 175.8}, "RPBE against r2SCAN": {"on_each_member's_sign": {"agree": 4, "disagree": 0}, "on_each_pair's_order": {"agree": 0, "disagree": 2, "too_close_to_tell": 4}, "mean_difference": 1.4, "mean_absolute_difference_as_percent_of_the_mean_size": 11.8, "mean_absolute_difference_in_changes_between_members_as_percent_of_their_mean_size": 175.8}}}]}